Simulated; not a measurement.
{"material": "P6/mmm TaB₂(10-12) on Pca2₁ PtGeSe(010)", "family": "metals on semiconductors and insulators", "design": {"substrate": "PtGeSe", "film": "TaB2", "fit": 1}, "method": "One abrupt interface between two stoichiometric slabs in vacuum, at 0 K, with the film strained to the substrate. Indices are on the axes of each space group's standard setting. Each crystal was relaxed beforehand in r²SCAN+rVV10 in VASP. The learned potential PET-MAD ranked its faces and endings, and with D3 chose the arrangement, and but for magnetic metals and some other magnets set the film's thinning and inner displacements and each slab's far face, which DFT holds as they are. r²SCAN+rVV10 in our DFT code (PAW, 480 eV, dipole correction) relaxed up to 6 Å on each side of the interface, and the same atoms of each slab alone, for up to three pairs of endings. The values are those of the pair with the highest work of separation less the cost of its two cuts, which is the potential's less what the bare slabs gain in DFT. Band edges are those of the unstrained bulk crystals in HSE06, plus any spin–orbit shift from r²SCAN in VASP, lined up by the atoms' potentials in each slab's middle, and followed to the interface along any field there.", "check_against_measurements": {"summary": "The barriers were compared with published measurements on 249 pairs, whatever face was measured and with a pair's two barriers related by its measured gap, and were 0.45 eV off for electrons and 0.53 for holes (root mean square), with the largest misses on wide gaps. Their differences between two substrates under one metal beat predicting none, though for electrons only narrowly without the gaps of over 5 eV, but those between two metals on one substrate didn't: they were 0.44 eV off against 0.38, though 70% of those measured at 0.2 eV or more had the right sign. The works were compared with those of 62 pairs, mostly from liquid drops on ceramics or glass and then raised by 28% (the median by which the solid metals' calculated surface energies exceed their liquids' measured surface tensions), and were 0.76 J/m² too high on average, most of all on nitrides, SiC and diamond, and their differences were worse than predicting none (1.04 against 0.54 J/m²). The dipole is unchecked. Where two metals' barriers were calculated to differ by 0.65 eV or more, the measured difference was typically a third of that, so a ranking of metals is the calculation's, and may not hold in real contacts. The 25 electron barriers that were calculated at 0.6 eV or less, with 1.5 eV or more for holes, were 0.5 eV too low on average. About a fifth of the library was added after this comparison: most of its magnets, ordered alloys and semimetals, every crystal of over 24 atoms, and those with Pr, Nd or a noble gas. Eleven electron barriers with those metals, seven of them Cr's, were then 0.77 eV off, or 0.43 without Cr on BN, which was 2.2 eV too low. Three more were stopped unfinished.", "properties": {"electron barrier": {"bar": "missed, with an error in a change of substrate of 0.63 eV, against a bar of 0.40 and 1.31 for predicting no change", "least_change_taken_as_resolved": "0.65 eV"}, "hole barrier": {"bar": "missed, with an error in a change of substrate of 0.80 eV, against a bar of 0.40 and 1.71 for predicting no change", "least_change_taken_as_resolved": "0.8 eV"}}, "failed": {"a barrier's change between two metals on one substrate": "an error of 0.44 eV, against a bar of 0.40 and 0.38 for predicting no change", "work of separation": "an error in a change of 1.04 J/m², against a bar of 0.45 and 0.54 for predicting no change"}}, "known_limit": "Against measurements of liquid metals on crystals with a gap, this method's works of separation did worse than predicting no change. They are those of ideal, clean faces, and can be many times the measured ones, above all on diamond, SiC and nitrides.", "warnings": ["Nothing tests how far the two crystals would react in time, or whether this interface could be grown. Other faces, endings or oxygen contents can give very different values."], "caution": "Some of these results are doubtful; see the notes after them.", "substrate": {"formula": "PtGeSe", "space_group": "Pca2_1", "lattice_lengths_A": [6.037, 6.093, 6.01], "face": "(010)", "cells_in_the_ending": 1, "outer_planes_before_relaxing": "Se₂, Pt₂ at 0.8 Å, Ge₂ at 1.5 Å, Ge₂ at 3.0 Å", "on_the_relaxed_bare_face": "each element's outermost atom lies at a depth of 0.0 Å for Se, 0.9 Å for Pt and 1.4 Å for Ge", "hse06_gap_eV": 0.9, "r2scan_rvv10_gap_without_spin_orbit_coupling_eV": 0.67, "spin_orbit_coupling_included": true, "bare_ionisation_energy_eV": 5.89, "bare_electron_affinity_eV": 4.99}, "film": {"formula": "TaB2", "space_group": "P6/mmm", "lattice_lengths_A": [3.082, 3.082, 3.31], "face": "(10-12)", "cells_in_the_ending": 1, "outer_planes_before_relaxing": "Ta, B at 0.5 Å, B at 0.9 Å, Ta at 1.4 Å", "on_the_relaxed_bare_face": "each element's outermost atom lies at a depth of 0.0 Å for B and 0.0 Å for Ta", "note": "The lattice lengths are the unstrained crystal's, and the bare levels the strained film's.", "bare_work_function_eV": 4.2}, "fit": "2 cells of TaB₂(10-12) on 1 of PtGeSe(010), with [1-210] along [001], in 36.3 Å² and 96 atoms; the film is strained by −2.5% and −3.9% in the plane and +1.6% along its normal", "values": {"electron_barrier_eV": 0.13, "hole_barrier_eV": 0.76, "work_of_separation_J_per_m2": 2.17, "shortest_distance_across_A": 2.6, "interface_dipole_eV": -0.93}, "standard_errors": {"electron_barrier_eV": 0.2, "hole_barrier_eV": 0.2, "interface_dipole_eV": 0.2}, "definitions": {"electron_barrier_eV": "The substrate's conduction edge less the Fermi level.", "hole_barrier_eV": "The Fermi level less the substrate's valence edge.", "work_of_separation_J_per_m2": "The energy to part the interface into two relaxed slabs, with the film still strained.", "shortest_distance_across_A": "The shortest distance between an atom of the substrate and one of the film.", "interface_dipole_eV": "How far joining raises the film's levels against the substrate's, from where a common vacuum level puts them.", "standard_errors": "Rough allowances for tied endings, a field in a slab, charge in r²SCAN's bands or a semimetal's gap on the k-mesh. They aren't statistical, and leave out the method's own error."}, "search": ["the learned potential PET-MAD, with D3's dispersion, relaxed 32 placings of 2 pairs of endings, and has a work of separation of 2.42 J/m² for this one", "PtGeSe ends, before relaxing and in one cell of its face, in Se₂, Pt₂ at 0.8 Å, Ge₂ at 1.5 Å, Ge₂ at 3.0 Å", "TaB₂ ends, before relaxing and in one cell of its face, in Ta, B at 0.5 Å, B at 0.9 Å, Ta at 1.4 Å"], "other_endings": ["in the same DFT with TaB₂ ending in B, B at 0.5 Å, Ta at 0.9 Å, B at 1.4 Å, which ranks 0.68 J/m² behind: electron barrier 0.12 eV, hole barrier 0.78 eV, dipole −0.04 eV and work of separation 1.52 J/m², with a bare work function of 5.07 eV for TaB₂ and B–Se nearest across (its joined cell's furthest atom, of Se, moved 0.18 Å; less sure, for charge in r²SCAN's own bands)"], "bonding": "shortest distance across 2.60 Å (Ta–Se, the film's atom first); contacts within 1.17 times their covalent radii and 0.7 Å of both atoms' shortest: Ta–Se 13.8 per nm² at 2.60–2.80 Å, Ta–Pt 2.8 per nm² at 2.88 Å", "structure": {"cell_A": [[6.01, 0.0, 0.0], [0.0, 6.037, 0.0], [0.0, 0.0, 50.4]], "symbols": "Se Se Pt Pt Ge Ge Ge Ge Pt Pt Se Se Se Se Pt Pt Ge Ge Ge Ge Pt Pt Se Se Se Se Pt Pt Ge Ge Ge Ge Pt Pt Se Se Se Se Pt Pt Ge Ge Ge Ge Pt Pt Se Se B B Ta B B Ta B B Ta B B Ta B B Ta B B Ta B B Ta B B Ta B B Ta B B Ta B B Ta B B Ta B B Ta B B Ta B B Ta B B Ta", "substrate_atoms": 48, "positions_from_the_learned_potential_A": [[3.71, 5.34, 7.58], [0.71, 3.72, 7.57], [5.99, 6.03, 8.45], [2.98, 3.03, 8.45], [2.28, 0.7, 8.99], [5.29, 2.32, 8.99], [5.25, 5.31, 10.63], [2.25, 3.74, 10.63], [3.0, 6.0, 11.29], [6.0, 3.06, 11.28], [0.68, 0.71, 12.03], [3.69, 2.31, 12.03], [3.7, 5.33, 13.71], [0.69, 3.72, 13.71], [0.02, 0.05, 14.46], [3.03, 2.97, 14.46], [2.3, 0.72, 15.16], [5.3, 2.3, 15.16], [5.3, 5.32, 16.68], [2.3, 3.73, 16.68], [3.03, 5.98, 17.39], [0.02, 3.07, 17.39], [0.69, 0.7, 18.14], [3.7, 2.32, 18.14], [3.7, 5.33, 19.8], [0.69, 3.72, 19.8], [0.02, 0.05, 20.55], [3.03, 2.97, 20.55], [2.3, 0.72, 21.25], [5.3, 2.3, 21.25], [5.3, 5.32, 22.78], [2.3, 3.73, 22.78], [3.03, 5.98, 23.48], [0.02, 3.07, 23.48], [0.69, 0.7, 24.23], [3.7, 2.32, 24.23], [3.71, 5.33, 25.88], [0.7, 3.72, 25.91], [0.03, 0.04, 26.64], [3.03, 2.98, 26.68], [2.32, 0.7, 27.29], [5.29, 2.29, 27.31], [5.26, 5.26, 28.83], [2.29, 3.8, 28.89], [3.08, 6.02, 29.57], [0.05, 3.11, 29.52], [0.71, 0.78, 30.1], [3.7, 2.31, 30.74], [2.15, 2.29, 42.83], [0.65, 1.51, 42.58], [0.65, 3.73, 41.95], [0.65, 0.04, 41.72], [5.16, 5.37, 41.22], [2.15, 1.59, 40.58], [2.15, 3.92, 40.14], [0.65, 3.17, 39.67], [0.65, 5.47, 39.22], [0.65, 1.72, 38.72], [5.15, 0.99, 38.25], [2.15, 3.3, 37.79], [2.15, 5.6, 37.32], [0.65, 4.89, 36.84], [0.65, 1.15, 36.34], [0.65, 3.45, 35.89], [5.15, 2.72, 35.41], [2.15, 5.02, 34.94], [2.16, 1.26, 34.47], [0.65, 0.52, 33.99], [0.65, 2.84, 33.6], [0.65, 5.04, 32.91], [5.16, 4.36, 32.63], [5.16, 0.58, 32.19], [5.16, 2.29, 42.83], [3.66, 1.51, 42.58], [3.65, 3.73, 41.95], [3.65, 0.04, 41.72], [2.15, 5.37, 41.22], [5.16, 1.59, 40.58], [5.16, 3.92, 40.14], [3.65, 3.17, 39.67], [3.65, 5.47, 39.22], [3.65, 1.72, 38.72], [2.15, 0.99, 38.25], [5.15, 3.3, 37.79], [5.16, 5.6, 37.31], [3.65, 4.88, 36.84], [3.66, 1.14, 36.35], [3.65, 3.44, 35.88], [2.16, 2.72, 35.42], [5.15, 5.02, 34.94], [5.15, 1.26, 34.45], [3.66, 0.52, 34.01], [3.65, 2.83, 33.5], [3.66, 5.06, 32.91], [2.14, 4.37, 32.66], [2.15, 0.59, 32.24]], "relaxed_positions_A": [[3.71, 5.34, 7.58], [0.71, 3.72, 7.57], [5.99, 6.03, 8.45], [2.98, 3.03, 8.45], [2.28, 0.7, 8.99], [5.29, 2.32, 8.99], [5.25, 5.31, 10.63], [2.25, 3.74, 10.63], [3.0, 6.0, 11.29], [6.0, 3.06, 11.28], [0.68, 0.71, 12.03], [3.69, 2.31, 12.03], [3.7, 5.33, 13.71], [0.69, 3.72, 13.71], [0.02, 0.05, 14.46], [3.03, 2.97, 14.46], [2.3, 0.72, 15.16], [5.3, 2.3, 15.16], [5.3, 5.32, 16.68], [2.3, 3.73, 16.68], [3.03, 5.98, 17.39], [0.02, 3.07, 17.39], [0.69, 0.7, 18.14], [3.7, 2.32, 18.14], [3.7, 5.33, 19.8], [0.69, 3.72, 19.8], [0.02, 0.05, 20.55], [3.03, 2.97, 20.55], [2.3, 0.72, 21.25], [5.3, 2.3, 21.25], [5.3, 5.32, 22.78], [2.3, 3.73, 22.78], [3.03, 5.98, 23.48], [0.02, 3.07, 23.48], [0.69, 0.7, 24.23], [3.7, 2.32, 24.23], [3.7, 5.34, 25.87], [0.69, 3.73, 25.89], [0.02, 0.07, 26.61], [3.02, 2.98, 26.67], [2.31, 0.72, 27.32], [5.28, 2.3, 27.3], [5.27, 5.29, 28.8], [2.33, 3.8, 28.91], [3.1, 6.0, 29.6], [0.07, 3.14, 29.47], [0.71, 0.82, 30.1], [3.74, 2.23, 30.79], [2.16, 2.3, 42.89], [0.66, 1.52, 42.64], [0.65, 3.74, 42.02], [0.65, 0.05, 41.78], [5.16, 5.38, 41.29], [2.16, 1.6, 40.65], [2.16, 3.93, 40.21], [0.65, 3.18, 39.74], [0.65, 5.48, 39.29], [0.65, 1.73, 38.79], [5.16, 1.0, 38.32], [2.15, 3.31, 37.86], [2.15, 5.6, 37.37], [0.65, 4.87, 36.89], [0.65, 1.13, 36.41], [0.65, 3.41, 35.93], [5.15, 2.68, 35.45], [2.16, 4.99, 35.01], [2.16, 1.22, 34.5], [0.65, 0.48, 34.03], [0.65, 2.8, 33.65], [0.66, 4.97, 32.9], [5.17, 4.3, 32.65], [5.17, 0.52, 32.2], [5.16, 2.3, 42.89], [3.66, 1.52, 42.64], [3.66, 3.74, 42.02], [3.66, 0.05, 41.78], [2.16, 5.38, 41.29], [5.16, 1.6, 40.65], [5.16, 3.93, 40.21], [3.66, 3.18, 39.74], [3.66, 5.48, 39.29], [3.66, 1.73, 38.79], [2.15, 1.0, 38.32], [5.16, 3.31, 37.86], [5.16, 5.6, 37.37], [3.66, 4.87, 36.89], [3.66, 1.13, 36.42], [3.66, 3.41, 35.93], [2.17, 2.68, 35.45], [5.16, 4.98, 35.01], [5.16, 1.21, 34.47], [3.66, 0.47, 34.05], [3.66, 2.79, 33.53], [3.66, 5.01, 32.93], [2.15, 4.31, 32.68], [2.15, 0.53, 32.25]], "largest_force_eV_per_A": 0.029}, "notes_on_the_results": {"warnings": ["The Fermi level has reached r²SCAN's own conduction band, whose carriers hold it back, so the barriers are less sure. The edges are read just behind the relaxed atoms."]}, "run_times": ["structure search with the learned potential PET-MAD and D3 (96 atoms): 162 s on 16 vCPUs (AMD EPYC).", "r²SCAN+rVV10 potentials and edges of a bulk crystal in our DFT code (12 atoms): 9 s on 16 vCPUs (AMD EPYC).", "HSE06 band edges of a bulk crystal in our DFT code (12 atoms): 22 s on 16 vCPUs (AMD EPYC).", "r²SCAN+rVV10 relaxation of a slab in our DFT code, 5 runs (48 to 96 atoms): 88 to 757 s each on 16 vCPUs (Intel Xeon).", "r²SCAN+rVV10 single point of a slab in our DFT code, 5 runs (48 to 96 atoms): 39 to 607 s each on 16 vCPUs (Intel Xeon)."]}